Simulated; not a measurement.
{"formula": "LiLu2OsO6", "space_group": "P2_1/c", "property": "altermagnetism and spin splitting", "method": {"name": "r²SCAN", "program": "dft", "known_error": "Its classing of a given order agreed with a second analysis for all 137 antiferromagnets in our tests, so it is as sure as the calculated order and structure."}, "notes": ["These values belong to the calculated collinear order, which may well not be the real one, and another order would have others.", "The values leave out spin–orbit coupling.", "The remaining notes are on the crystal's structure and ground state.", "With spin–orbit coupling a gap in r²SCAN is usually too narrow, so it needn't be nearer the real one than the gap without.", "The magnetic orders were compared without spin–orbit coupling, which is strong on Os, and can change which is lowest.", "r²SCAN can choose the wrong magnetic order, or give one to a crystal that really has none."], "caution": "The crystal's structure or ground state is in some doubt; see the notes after the results.", "values": {"is_altermagnet": false, "largest_spin_moment_within_a_sphere_μB": 1.35, "best_other_order_less_best_altermagnet_meV_per_magnetic_atom": -0.8}, "structure": {"cell": {"a": 5.198, "b": 5.581, "c": 9.09, "beta": 123.21}, "sites": [["Li", "2a", 0, 0, 0], ["Lu", "4e", 0.2177, 0.0773, 0.7449], ["Os", "2d", 0.5, 0, 0.5], ["O", "4e", 0.135, 0.1845, 0.4416], ["O", "4e", 0.252, 0.7047, 0.4275], ["O", "4e", 0.3919, 0.0535, 0.2591]], "relaxed_in": "r²SCAN", "starting_structure": "a guess, made by putting other elements into another crystal's structure, and relaxing or resizing it with learned potentials"}, "ground_state": {"method": "r²SCAN", "program": "dft", "energy_above_hull_meV_per_atom": 0, "magnetic_order": "antiferromagnetic"}, "notes_on_the_results": {"notes": ["In the calculated order, spins are opposed in all of the Os–Os pairs at 5.20 Å and in half at 5.33 Å. The real crystal's pattern can be another.", "It isn't an altermagnet, since a translation takes one spin's atoms to the other's, which makes the two spins' bands the same at every k-point. Of the orders that were searched, the best altermagnet lies 0.8 meV per Os higher. That compares the best order of each sort on the structure and k-points of the search's rougher runs, and so leaves out what each gains by relaxing.", "The remaining notes are on the crystal's structure and ground state.", "The ground state's band edges weren't searched for again with spin–orbit coupling, so its gap with that may be too wide.", "Without a U, the gap in r²SCAN of a compound with moments on an open d shell can be several times too narrow."]}}